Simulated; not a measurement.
{"property": "energy of slip along a plane", "host": "Al2O3", "host_structure": "corundum-type", "slip": "slip by 1/3[2 0 -2 -1] on (0 1 -1 2)", "series": ["The slip by 1/3[2 0 -2 -1] on (0 1 -1 2) in corundum-type crystals", "Slip in corundum-type Al2O3"], "definition": "It's the generalised stacking-fault energy: the excess over the perfect crystal, for each unit of area, as the crystal above a plane slips on that below. Its highest value is the unstable fault energy, and isn't a dislocation's Peierls barrier. On the straight path the atoms and the cell relax only along the normal. On the free path they also relax sideways, at right angles to the vector. No atom relaxes along the vector, and the plane keeps its smallest cell, so a lower route may exist. This slip was chosen for its wide gap and short vector, and needn't be one that the crystal uses. Where the plane has unlike gaps between its layers of atoms, the curve is for one of them, which the structure shows.", "method": "r²SCAN, with plane waves and PAW, in a leaning periodic cell of 60 atoms with no vacuum, and one slip plane in its 21 Å. The learned potential PET-MAD mapped 187 shifts, up to 2.5 Å to either side of the straight path, in each of 3 gaps between atomic planes, and chose the gap. Its lowest route gave the free path's starts. The plane waves faded out smoothly about a cutoff of 540 eV, with Gaussian smearing of 0.05 eV, and energies are taken to zero width. It was relaxed on 6×5×1 k-points, and its energy is on 10×9×1. The DFT code's search for lower electronic states ran on each final structure, and included magnetic ones. HSE06, PBEsol and LDA repeated the highest points as single points on r²SCAN's structures, at 510, 510 and 510 eV. The structures were scaled by 1.002 for PBEsol and 0.993 for LDA, which brings the pure host to that functional's own volume. HSE06 took the coarser mesh, and its energies add r²SCAN's change from that to the finer one. There is no spin–orbit coupling, and no vibration or temperature. Neighbours are listed out to 2.26 Å, or to 1.22 times the nearest one's distance if that is more.", "known_errors": "The energy of slip hasn't been checked against measurements. Cells half as long again moved six curves' tops by 0.3% on average. A search on a wider grid, with about four times the points, found no lower unbroken path for any of 20 curves drawn at random.", "geometry_r2SCAN": {"vector_in_the_printed_cells_ang": [-4.759, -5.13, 0.0], "its_length_ang": 6.998, "gap_between_the_atomic_planes_ang": 1.348}, "straight_path": {"highest_energy_mJ_per_m2": {"r2SCAN": 4491, "HSE06": 4396, "PBEsol": 4259, "LDA": 4568}, "agreement": "The methods agree on the sign. They span 309, or 7% of their mean size.", "its_share_of_the_vector": 0.71, "steepest_slope_r2SCAN_GPa": 45.1, "curve_r2SCAN": {"share_of_the_vector": [0.062, 0.125, 0.188, 0.25, 0.312, 0.375, 0.438, 0.5, 0.562, 0.625, 0.688, 0.71, 0.75, 0.812, 0.875, 0.938], "energy_mJ_per_m2": [854, 2735, 4085, 4448, 4481, 4290, 4039, 3764, 3800, 4243, 4483, 4491, 4453, 4029, 2619, 838], "restoring_stress_GPa": [37.12, 41.14, 17.92, 2.95, -1.5, -5.61, -5.92, -5.3, 6.9, 10.96, 1.24, -0.12, -2.87, -21.91, -39.14, -35.96], "expansion_along_the_normal_ang": [0.02, 0.2, 0.53, 1.03, 0.94, 0.64, 0.5, 0.29, 0.35, 0.56, 1.1, 1.16, 1.09, 0.52, 0.21, 0.03], "gap_on_the_mesh_eV": [6.87, 5.62, 4.09, 3.35, 3.07, 2.91, 3.22, 3.98, 3.42, 3.01, 3.23, 3.28, 3.38, 3.99, 5.3, 6.96], "shortest_distance_across_the_plane_ang": ["O–Al 1.85", "Al–O 2.01", "O–O 2.32", "O–O 2.64", "O–O 2.55", "Al–O 2.24", "Al–O 2.18", "O–Al 2.22", "O–Al 2.07", "O–Al 2.29", "O–O 2.84", "O–O 2.90", "O–O 2.86", "Al–O 2.35", "O–Al 1.94", "Al–O 1.83"]}, "at_the_highest_point_r2SCAN": {"on_the_coarser_mesh_mJ_per_m2": 4491, "nearest_inequivalent_atoms": [{"element": "O", "height_ang": -2.24, "neighbours_ang": "1 Al at 1.791, 1 Al at 1.876, 1 Al at 1.930, 1 Al at 1.988", "bader_charge_e": -1.74}, {"element": "O", "height_ang": -2.23, "neighbours_ang": "1 Al at 1.809, 1 Al at 1.880, 1 Al at 1.905, 1 Al at 1.994", "bader_charge_e": -1.74}, {"element": "Al", "height_ang": -1.72, "neighbours_ang": "1 O at 1.791, 1 O at 1.863, 1 O at 1.905, 1 O at 1.913, 1 O at 1.981", "bader_charge_e": 2.56}, {"element": "Al", "height_ang": -1.65, "neighbours_ang": "1 O at 1.809, 1 O at 1.853, 1 O at 1.930, 1 O at 1.963, 1 O at 1.973", "bader_charge_e": 2.58}, {"element": "O", "height_ang": -1.33, "neighbours_ang": "1 Al at 1.863, 1 Al at 1.869, 1 Al at 1.963", "bader_charge_e": -1.68}, {"element": "O", "height_ang": -1.31, "neighbours_ang": "1 Al at 1.853, 1 Al at 1.893, 1 Al at 1.981", "bader_charge_e": -1.69}], "cell_ang": [[4.759, 0.0, 0.0], [0.0, 5.13, 0.0], [1.38, -1.5, 22.048]], "atoms_ang": ["O 3.109 1.212 0.090", "O 4.030 3.777 0.090", "Al 2.380 4.547 0.449", "Al 4.759 1.982 0.449", "O 0.922 0.536 1.160", "O 1.458 3.101 1.160", "Al 2.380 1.654 1.868", "Al 4.759 4.219 1.867", "O 3.109 -0.141 2.222", "O 4.030 2.424 2.222", "O 0.729 4.134 3.576", "O 1.651 1.569 3.577", "Al 4.759 2.339 3.929", "Al 2.380 -0.226 3.929", "O 3.301 3.458 4.622", "O 3.838 0.893 4.622", "Al 4.759 4.576 5.333", "Al 2.380 2.011 5.343", "O 0.729 2.781 5.728", "O 1.651 0.216 5.729", "O 3.109 1.926 7.010", "O 4.030 4.491 7.004", "Al 2.380 0.131 7.444", "Al 4.759 2.696 7.441", "O 0.922 1.250 8.202", "O 1.458 3.815 8.214", "Al 2.380 2.368 8.790", "Al 4.759 -0.196 8.717", "O 3.109 0.573 9.107", "O 4.030 3.138 9.131", "O 2.109 1.206 11.753", "O 3.031 3.771 11.776", "Al 1.380 -0.589 12.166", "Al 3.760 1.976 12.094", "O 4.682 0.530 12.669", "O 5.218 3.095 12.682", "Al 1.380 1.648 13.442", "Al 3.760 -0.917 13.440", "O 2.109 -0.147 13.879", "O 3.031 2.418 13.873", "O 4.489 -1.002 15.155", "O 5.411 1.563 15.155", "Al 3.760 2.333 15.541", "Al 1.380 -0.232 15.550", "O 2.302 3.452 16.262", "O 2.838 0.887 16.262", "Al 3.760 -0.560 16.954", "Al 1.380 2.005 16.954", "O 4.489 2.775 17.306", "O 5.411 0.210 17.307", "O 2.109 1.920 18.662", "O 3.031 -0.645 18.662", "Al 1.380 0.125 19.017", "Al 3.760 2.690 19.015", "O 4.682 1.244 19.723", "O 5.218 -1.321 19.723", "Al 1.380 2.362 20.435", "Al 3.760 -0.203 20.435", "O 2.109 0.567 20.793", "O 3.031 3.132 20.793"]}}, "free_path": "It leapt 2.9 Å sideways between two points, past a ridge that wasn't calculated, so it gives no barrier.", "perfect_crystal_r2SCAN": {"space_group": "R-3c (167)", "unstrained_cell_to_which_the_indices_refer": {"a_ang": 4.759, "b_ang": 4.759, "c_ang": 12.996, "alpha": 90.0, "beta": 90.0, "gamma": 120.0}, "bulk_modulus_at_fixed_shape_and_sites_GPa": 257, "unstrained_gap_eV": 7.15, "atoms": [{"element": "O", "neighbours_ang": "2 Al at 1.856, 2 Al at 1.970", "bader_charge_e": -1.73}, {"element": "Al", "neighbours_ang": "3 O at 1.856, 3 O at 1.970", "bader_charge_e": 2.6}]}, "run_times": ["r²SCAN relaxation of the perfect crystal, in the DFT code (10 atoms): 18 s on 8 vCPUs (AMD EPYC).", "a search of paths of slip on the learned potential PET-MAD (40 atoms): 308 s on 16 vCPUs (AMD EPYC).", "r²SCAN single points of the perfect crystal, in the DFT code (60 atoms): 221 s on 8 vCPUs (Intel Xeon).", "r²SCAN relaxations and single points along a slip, in the DFT code, 33 runs (60 atoms): 163 to 803 s each on 16 vCPUs (AMD EPYC, Intel Xeon, Intel Xeon 6975P-C, Intel Xeon Platinum 8375C, Intel Xeon Platinum 8488C).", "HSE06 single points on r²SCAN's structures, in the DFT code (60 atoms): 769 s on 16 vCPUs (Intel Xeon).", "PBEsol search for the perfect crystal's volume, in the DFT code (10 atoms): 44 s on 8 vCPUs (Intel Xeon).", "PBEsol single points on r²SCAN's structures, in the DFT code (60 atoms): 263 s on 16 vCPUs (Intel Xeon).", "LDA search for the perfect crystal's volume, in the DFT code (10 atoms): 42 s on 8 vCPUs (Intel Xeon).", "LDA single points on r²SCAN's structures, in the DFT code (60 atoms): 257 s on 16 vCPUs (Intel Xeon)."]}